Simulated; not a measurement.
{"material": "I4mm Pb₂ZrTiO₆(110) [perovskite (100)] on Fd-3m MgAl₂O₄(100)", "family": "junctions of semiconductors and insulators", "design": {"substrate": "MgAl2O4", "film": "Pb2ZrTiO6", "fit": 1}, "method": "One abrupt interface between two stoichiometric slabs in vacuum, at 0 K, with the film strained to the substrate. Indices are on the axes of each space group's standard setting. Each crystal was relaxed beforehand in r²SCAN+rVV10 in VASP. The learned potential PET-MAD ranked its faces and endings, and with D3 chose the arrangement, and but for magnetic metals and some other magnets set the film's thinning and inner displacements and each slab's far face, which DFT holds as they are. r²SCAN+rVV10 in our DFT code (PAW, 480 eV, dipole correction) relaxed up to 6 Å on each side of the interface, and the same atoms of each slab alone, for up to three pairs of endings. The values are those of the pair with the highest work of separation less the cost of its two cuts, which is the potential's less what the bare slabs gain in DFT. That pair's bare substrate is then looked up in a table, made once beforehand, of the slabs that this library's calculations relaxed for the same cut of that face. The lowest in the same cell and on the same k-mesh is taken, unless one on another mesh, or in a smaller cell that tiles this one, is clearly lower. Any with more paired anions is passed over. The table's slab is run as it stands, in this cell and on this k-mesh, and here it's 0.81 J/m² lower than the search's own. So the work of separation, the substrate's bare levels and the dipole are that slab's. The bare film is the search's own, and may not be its lowest. The field that carries the joined cell's band edges to the interface is still fitted with the search's own slab. Band edges are those of the unstrained bulk crystals in HSE06, plus any spin–orbit shift, lined up by the atoms' potentials in each slab's middle, and followed to the interface along any field there. The spin–orbit shifts of Pb₂ZrTiO₆ are HSE06's own, on that build. They're how far the whole zone's edges move, against the mean potential, when the coupling is turned on.", "check_against_measurements": {"summary": "The valence offsets were compared with published measurements on 103 pairs, whatever face was measured, and the conduction offsets on 40, many of them derived from measured gaps. They were 0.91 and 0.93 eV off (root mean square). Half of the valence offsets were within 0.38 eV, but 19 missed by over 1 eV, and the worst by 3.9 eV. Sorted afterwards, those with a face that is said to be made neutral by a partly filled plane, or with a warning of a field, did no better than predicting no change, and those with a gap of over 6 eV were about 1.2 eV off. The work and the dipole are unchecked. About a fifth of the library was added after this comparison: most of its magnets, ordered alloys and semimetals, every crystal of over 24 atoms, and those with Pr, Nd or a noble gas.", "properties": {"valence offset": {"bar": "missed, with a mean error in a change of 0.92 eV, against a bar of 0.35 and 1.76 for predicting no change", "least_change_taken_as_resolved": "0.95 eV"}, "conduction offset": {"bar": "missed, with a mean error in a change of 0.70 eV, against a bar of 0.35 and 1.42 for predicting no change", "least_change_taken_as_resolved": "0.95 eV"}}}, "known_limit": "Our DFT code often warns that a k-mesh, which is shifted off Γ, lacks the crystal's symmetry. For 107 bulk crystals with that warning, the HSE06 gaps were within 0.1 eV of VASP's. Its effect on the slabs is untested.", "warnings": ["Pb₂ZrTiO₆ is a small ordered cell, which stands for a crystal whose mixed atoms are usually disordered. Its gap and band edges may differ from a random one's by a few tenths of an eV.", "Nothing tests how far the two crystals would react in time, or whether this interface could be grown. Other faces, endings or oxygen contents can give very different values."], "caution": "Some of these results are doubtful; see the notes after them.", "substrate": {"formula": "MgAl2O4", "space_group": "Fd-3m", "lattice_lengths_A": [8.062, 8.062, 8.062], "face": "(100)", "cells_in_the_ending": 1, "outer_planes_before_relaxing": "AlO₂, Mg at 1.1 Å, Al₂O₄ at 2.1 Å (the cut goes through a plane of Al₂O₄, and leaves it partly filled, with AlO₂)", "on_the_relaxed_bare_face": "each element's outermost atom lies at a depth of 0.0 Å for O, 1.0 Å for Al and 1.2 Å for Mg", "hse06_gap_eV": 7.27, "r2scan_rvv10_gap_without_spin_orbit_coupling_eV": 6.22, "spin_orbit_coupling_included": false, "bare_ionisation_energy_eV": 8.99, "bare_electron_affinity_eV": 1.72}, "film": {"formula": "Pb2ZrTiO6", "space_group": "I4mm", "lattice_lengths_A": [5.683, 5.683, 8.287], "face": "(110)", "cells_in_the_ending": 1, "outer_planes_before_relaxing": "ZrTiO₄, Pb₂O₂ at 2.0 Å", "on_the_relaxed_bare_face": "each element's outermost atom lies at a depth of 0.0 Å for O, 0.1 Å for Zr, 0.2 Å for Ti and 1.7 Å for Pb", "note": "The lattice lengths are the unstrained crystal's, and the bare levels the strained film's.", "hse06_gap_eV": 3.11, "r2scan_rvv10_gap_without_spin_orbit_coupling_eV": 2.58, "spin_orbit_coupling_included": true, "bare_ionisation_energy_eV": 5.81, "bare_electron_affinity_eV": 2.7}, "fit": "1 cell of Pb₂ZrTiO₆(110) on 1 of MgAl₂O₄(100), with [1-11] along [011], in 32.5 Å² and 113 atoms; the film is strained by +0.3% and −2.7% in the plane and +1.1% along its normal", "values": {"valence_offset_eV": null, "conduction_offset_eV": null, "work_of_separation_J_per_m2": null, "shortest_distance_across_A": null, "interface_dipole_eV": null, "alignment": null}, "standard_errors": {}, "definitions": {"valence_offset_eV": "The film's valence edge less the substrate's.", "conduction_offset_eV": "The film's conduction edge less the substrate's.", "work_of_separation_J_per_m2": "The energy to part the interface into two relaxed slabs, with the film still strained.", "shortest_distance_across_A": "The shortest distance between an atom of the substrate and one of the film.", "interface_dipole_eV": "How far joining raises the film's levels against the substrate's, from where a common vacuum level puts them."}, "search": ["MgAl₂O₄ ends, before relaxing and in one cell of its face, in AlO₂, Mg at 1.1 Å, Al₂O₄ at 2.1 Å (the cut goes through a plane of Al₂O₄, and leaves it partly filled, with AlO₂)", "Pb₂ZrTiO₆ ends, before relaxing and in one cell of its face, in ZrTiO₄, Pb₂O₂ at 2.0 Å", "Pb₂ZrTiO₆'s indices are on its ordered cell's axes, and its (110) is the (100) face of its parent perovskite"], "other_endings": null, "bonding": null, "structure": {"cell_A": [[5.7, 0.0, 0.0], [0.0, 5.7, 0.0], [0.0, 0.0, 51.84]], "symbols": "O Al O Mg O O Al Al O O Mg O O Al Al O O Mg O O Al Al O O Mg O O Al Al O O Mg O O Al Al O O Mg O O Al Al O O Mg O O Al Al O O Mg O O Al Al O O Mg O Al O O Pb Pb O Zr Ti O O O O O Pb Pb O Zr Ti O O O O O Pb Pb O Zr Ti O O O O O Pb Pb O Zr Ti O O O O O Pb Pb O Zr Ti O O O O", "substrate_atoms": 63, "positions_from_the_learned_potential_A": [[1.28, 3.2, 6.78], [5.66, 3.94, 7.41], [4.09, 4.57, 7.32], [2.75, 3.1, 7.95], [5.61, 1.12, 9.02], [0.09, 4.37, 9.15], [4.18, 5.61, 9.06], [1.35, 0.05, 9.38], [2.71, 4.44, 9.4], [2.79, 1.27, 9.13], [0.01, 2.7, 10.19], [1.56, 0.08, 11.19], [4.09, 0.01, 11.07], [2.87, 1.45, 11.21], [2.83, 4.28, 11.23], [4.12, 2.85, 11.31], [1.57, 2.84, 11.34], [5.64, 5.7, 12.24], [2.85, 4.12, 13.13], [2.85, 1.58, 13.13], [1.43, 2.85, 13.23], [4.28, 2.85, 13.23], [0.0, 1.58, 13.34], [5.7, 4.12, 13.34], [2.85, -0.0, 14.24], [4.43, 2.85, 15.14], [1.27, 2.85, 15.14], [-0.0, 4.28, 15.25], [-0.0, 1.43, 15.25], [1.27, -0.0, 15.36], [4.43, -0.0, 15.36], [2.85, 2.85, 16.26], [5.7, 1.27, 17.16], [5.7, 4.43, 17.16], [4.28, -0.0, 17.27], [1.43, -0.0, 17.27], [2.85, 4.43, 17.37], [2.85, 1.27, 17.37], [5.7, 2.85, 18.27], [1.58, -0.0, 19.17], [4.12, -0.0, 19.17], [2.85, 1.43, 19.28], [2.85, 4.28, 19.28], [4.12, 2.85, 19.39], [1.58, 2.85, 19.39], [5.7, 0.01, 20.31], [2.85, 4.13, 21.17], [2.85, 1.57, 21.19], [1.43, 2.88, 21.28], [4.26, 2.84, 21.31], [0.02, 1.61, 21.4], [5.66, 4.13, 21.41], [2.93, 5.67, 22.33], [4.39, 2.84, 23.28], [1.31, 2.9, 23.13], [5.63, 4.31, 23.31], [0.06, 1.47, 23.3], [1.36, 5.64, 23.49], [4.53, 0.12, 23.37], [2.75, 2.47, 24.38], [5.67, 4.32, 25.18], [1.19, 5.58, 25.35], [0.89, 1.64, 25.18], [4.8, 4.38, 45.06], [4.6, 2.09, 45.04], [1.37, 4.97, 45.01], [1.19, 1.63, 44.95], [4.34, 4.68, 43.08], [1.54, 1.84, 43.11], [3.11, 0.57, 43.21], [5.5, 2.75, 42.97], [2.65, 3.33, 43.16], [0.46, 5.66, 43.0], [1.51, 1.58, 41.09], [1.46, 4.85, 41.0], [4.42, 2.0, 40.94], [4.43, 4.47, 40.97], [1.53, 1.82, 38.99], [4.39, 4.7, 38.99], [0.0, 3.1, 39.0], [2.95, 0.16, 38.99], [0.13, 0.17, 39.0], [3.09, 3.08, 38.99], [4.42, 4.45, 37.02], [4.35, 2.06, 37.01], [1.5, 4.91, 36.91], [1.56, 1.6, 36.9], [4.38, 4.67, 34.93], [1.54, 1.85, 34.93], [2.85, 0.25, 34.93], [0.1, 3.01, 34.93], [2.98, 3.02, 34.93], [0.24, 0.23, 34.93], [1.57, 1.6, 32.96], [1.5, 4.91, 32.95], [4.35, 2.06, 32.85], [4.41, 4.45, 32.84], [1.53, 1.82, 30.89], [4.31, 4.68, 30.83], [0.04, 3.15, 30.75], [2.94, 0.18, 31.01], [0.07, 0.23, 30.76], [3.1, 3.08, 30.95], [4.09, 4.54, 28.86], [4.36, 1.9, 28.99], [1.45, 4.84, 28.88], [1.89, 1.56, 28.81], [4.35, 4.55, 26.75], [1.39, 1.96, 26.99], [2.73, 5.67, 26.25], [0.14, 3.11, 27.48], [2.98, 2.92, 26.4], [0.22, 0.26, 27.16]], "relaxed_positions_A": [[1.28, 3.2, 6.78], [5.66, 3.94, 7.41], [4.09, 4.57, 7.32], [2.75, 3.1, 7.95], [5.61, 1.12, 9.02], [0.09, 4.37, 9.15], [4.18, 5.61, 9.06], [1.35, 0.05, 9.38], [2.71, 4.44, 9.4], [2.79, 1.27, 9.13], [0.01, 2.7, 10.19], [1.56, 0.08, 11.19], [4.09, 0.01, 11.07], [2.87, 1.45, 11.21], [2.83, 4.28, 11.23], [4.12, 2.85, 11.31], [1.57, 2.84, 11.34], [5.64, 5.7, 12.24], [2.85, 4.12, 13.13], [2.85, 1.58, 13.13], [1.43, 2.85, 13.23], [4.28, 2.85, 13.23], [0.0, 1.58, 13.34], [5.7, 4.12, 13.34], [2.85, 0.0, 14.24], [4.43, 2.85, 15.14], [1.27, 2.85, 15.14], [0.0, 4.28, 15.25], [0.0, 1.43, 15.25], [1.27, 0.0, 15.36], [4.43, 0.0, 15.36], [2.85, 2.85, 16.26], [5.7, 1.27, 17.16], [5.7, 4.43, 17.16], [4.28, 0.0, 17.27], [1.43, 0.0, 17.27], [2.85, 4.43, 17.37], [2.85, 1.27, 17.37], [5.7, 2.85, 18.27], [1.58, 0.0, 19.17], [4.12, 0.0, 19.17], [2.85, 1.43, 19.28], [2.85, 4.28, 19.28], [4.12, 2.85, 19.39], [1.58, 2.85, 19.39], [5.7, 0.01, 20.3], [2.85, 4.12, 21.18], [2.85, 1.57, 21.2], [1.43, 2.87, 21.29], [4.26, 2.84, 21.3], [0.02, 1.6, 21.41], [5.66, 4.13, 21.42], [2.93, 5.67, 22.33], [4.39, 2.84, 23.29], [1.3, 2.9, 23.15], [5.63, 4.3, 23.32], [0.05, 1.46, 23.31], [1.36, 5.64, 23.5], [4.53, 0.11, 23.39], [2.75, 2.47, 24.4], [5.68, 4.32, 25.2], [1.2, 5.57, 25.34], [0.86, 1.62, 25.21], [4.79, 4.38, 45.08], [4.6, 2.08, 45.05], [1.37, 4.97, 45.03], [1.18, 1.62, 44.97], [4.34, 4.67, 43.1], [1.54, 1.83, 43.13], [3.11, 0.56, 43.23], [5.5, 2.74, 42.99], [2.65, 3.33, 43.18], [0.46, 5.65, 43.02], [1.51, 1.58, 41.11], [1.46, 4.84, 41.01], [4.42, 2.0, 40.96], [4.43, 4.46, 40.99], [1.53, 1.82, 39.01], [4.39, 4.69, 39.01], [0.0, 3.09, 39.01], [2.95, 0.15, 39.01], [0.13, 0.17, 39.01], [3.09, 3.07, 39.01], [4.42, 4.44, 37.04], [4.35, 2.05, 37.03], [1.5, 4.9, 36.93], [1.56, 1.59, 36.92], [4.38, 4.67, 34.95], [1.54, 1.84, 34.95], [2.85, 0.24, 34.95], [0.1, 3.0, 34.95], [2.98, 3.02, 34.95], [0.24, 0.22, 34.94], [1.57, 1.59, 32.97], [1.5, 4.9, 32.97], [4.35, 2.05, 32.86], [4.41, 4.44, 32.86], [1.53, 1.82, 30.9], [4.31, 4.66, 30.83], [0.05, 3.16, 30.76], [2.92, 0.16, 31.03], [0.05, 0.24, 30.77], [3.1, 3.07, 30.98], [4.08, 4.55, 28.88], [4.37, 1.84, 28.98], [1.44, 4.82, 28.91], [1.89, 1.57, 28.83], [4.36, 4.55, 26.77], [1.38, 1.96, 26.99], [2.71, 5.65, 26.28], [0.13, 3.11, 27.5], [2.97, 2.91, 26.41], [0.17, 0.28, 27.22]], "largest_force_eV_per_A": 0.016}, "notes_on_the_results": {"warnings": ["MgAl₂O₄'s bare levels, and so the dipole, are those of its partly filled plane, and may be far from a real surface's. So may the line-up, where the crystals hardly bond.", "The joined cell has rearranged, moving an atom of O in MgAl₂O₄ by 2.0 Å, and another search could end elsewhere.", "Alone, the slab of MgAl₂O₄ has rearranged, moving an atom of O by 2.8 Å. Its bare levels are that slab's, and the work is measured against it.", "In the joined cell, through much of the slab of Pb₂ZrTiO₆, some distances between neighbours have changed by about 0.3 Å beyond any strain, so it may no longer have the structure that is named.", "The method joins the film to the table's slab again only where under 0.5 J/m² of work is left, so this joined cell is the search's own, and may not be the lowest. A lower one would have a higher work, and could have another line-up and dipole.", "The comparison with measurements had each search's own bare slabs and joined cell, so it doesn't test a work that is found this way.", "The comparison with measurements had no search of the whole zone, and took every spin–orbit shift from r²SCAN, so it doesn't test how the edges of Pb₂ZrTiO₆ are found here."], "why_null": "Values of valence_offset_eV, conduction_offset_eV, work_of_separation_J_per_m2, shortest_distance_across_A, interface_dipole_eV, alignment, other_endings and bonding that aren't known to be sound are left out."}, "run_times": ["structure search with the learned potential PET-MAD and D3 (113 atoms): 462 s on 16 vCPUs (AMD EPYC).", "r²SCAN+rVV10 potentials and edges of a bulk crystal in our DFT code, 2 runs (10 to 14 atoms): 4 to 7 s each on 16 vCPUs (AMD EPYC).", "HSE06 band edges of a bulk crystal in our DFT code, 2 runs (10 to 14 atoms): 11 to 39 s each on 16 vCPUs (Intel Xeon).", "r²SCAN+rVV10 relaxation of a slab in our DFT code, 5 runs (50 to 113 atoms): 46 to 424 s each on 16 vCPUs (AMD EPYC).", "r²SCAN+rVV10 single point of a slab in our DFT code, 5 runs (50 to 113 atoms): 18 to 126 s each on 16 vCPUs (AMD EPYC, Intel Xeon).", "r²SCAN+rVV10 single point of the table's slab in our DFT code (63 atoms): 21 s on 16 vCPUs (AMD EPYC).", "HSE06 band edges of MgAl₂O₄, at listed points and over the zone, in our DFT code (14 atoms): 17 s on 16 vCPUs (AMD EPYC).", "HSE06 band edges of Pb₂ZrTiO₆, at listed points and over the zone, in our DFT code (10 atoms): 21 s on 16 vCPUs (AMD EPYC).", "HSE06 band edges of Pb₂ZrTiO₆ over the zone, without and with spin–orbit coupling, each started from r²SCAN, in our DFT code (10 atoms): 351 s on 16 vCPUs (Intel Xeon)."]}